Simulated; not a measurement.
{"formula": "Ba3Y2TcO9", "space_group": "P-3m1", "property": "lattice thermal conductivity", "of": {"temperature_K": 300}, "method": {"name": "harmonic phonons by finite displacements in r²SCAN", "program": "Our DFT code for the forces and phonopy 4.13 for the interpolation, with our own scripts for the force constants and sums", "known_error": "In our tests of r²SCAN, 11 of 136 crystals with a measured structure had an imaginary mode, and in 7 crystals whose lowest mode was at 20i to 73i cm⁻¹, VASP's lay within 9 cm⁻¹ of it."}, "notes": ["The electrons are smeared by 0.15 eV, which weakens any anomaly that comes from the Fermi surface.", "The k-points can move a metal's low modes far: in our tests a denser mesh raised one by half in one metal, and made a large imaginary one real in another.", "The spectrum is that of this magnetic state, and weak moments that the real metal lacks could hide an instability.", "The remaining notes are on the crystal's structure and ground state.", "Without a U, r²SCAN can turn an insulating oxide or halide with moments into a metal.", "r²SCAN can give a metal moments that are too large, or that the real one lacks, and can choose the wrong order."], "caution": "Some of these results are doubtful; see the notes after them.", "values": {"conductivity_W_per_m_K": null}, "structure": {"cell": {"a": 6.026, "c": 7.335}, "sites": [["Ba", "1a", 0, 0, 0], ["Ba", "2d", "1/3", "2/3", 0.317], ["Y", "2d", "1/3", "2/3", 0.8278], ["Tc", "1b", 0, 0, 0.5], ["O", "3e", 0.5, 0, 0], ["O", "6i", 0.1517, 0.8483, 0.6476]], "relaxed_in": "r²SCAN", "starting_structure": "a guess, made by putting other elements into another crystal's structure, and relaxing or resizing it with learned potentials"}, "ground_state": {"method": "r²SCAN", "program": "our DFT code", "energy_above_hull_meV_per_atom": 9, "magnetic_order": "ferromagnetic", "kind_of_order_is_decided_in_this_method": false}, "notes_on_the_results": {"notes": ["No conductivity was calculated, since the Boltzmann equation needs every phonon to be real.", "The imaginary modes weren't calculated again with more k-points, although too few can make one where the bands are steep.", "There are imaginary modes at 4 of the 4 wavevectors that were calculated. The lowest calculated mode is 471i cm⁻¹ at L. It has 94% of its kinetic energy on O. O moves furthest. So in r²SCAN the crystal would distort at 0 K, but that functional can invent such a mode in a magnetic metal. In our test it gave a stable ferromagnet (hcp Co) a mode of about 250i cm⁻¹ in two codes, where PBEsol has a real one at 266 cm⁻¹.", "The remaining notes are on the crystal's structure and ground state.", "The magnetic order is undecided, since the lowest states are too close to rank with confidence.", "The Tc ions lie on a symmetry axis and, by a rough count from the net moment, may have their d level partly filled. Uniform strains that split it led to no clearly lower state, but no run started from a Jahn–Teller distortion that alternates from ion to ion. So r²SCAN could have missed a gap that needs such a distortion, or an order of the orbitals or charges."]}, "run_times": {"this_property": ["Our DFT code, r²SCAN single point (15 atoms, 144 k-points, spin-polarised): 30 s on 4 vCPUs (AMD EPYC).", "Our DFT code, r²SCAN single point, 56 runs (spin-polarised): from 15 s (15 atoms, 144 k-points) to 2.4 min (30 atoms, 72 k-points) on 16 vCPUs, summing to 59 min.", "phonopy, phonon spectrum and thermal properties from given force constants (15 atoms): 2 s on 4 vCPUs (AMD EPYC).", "phonopy, phonon density of states from given force constants (15 atoms): 2 s on 4 vCPUs (AMD EPYC).", "Together these used 16 vCPU-hours."]}}